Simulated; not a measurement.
{"formula": "Ba(AsF6)F", "space_group": "P-1", "property": "effective masses", "method": {"name": "r²SCAN without spin–orbit coupling or phonons, as the bare bands' conductivity masses, averaged over each edge's carriers at 300 K", "program": "The DFT code and BoltzTraP2 26.3.1", "known_error": "We have no test on bands as narrow as its holes', whose masses depend strongly on the functional, and whose real carriers often hop as small polarons, while in our tests the electrons' masses of 12 semiconductors were 8% off HSE06's."}, "notes": ["A carrier's mass is the harmonic mean over directions.", "The distance to the next band is the least at one k-point, among the states within 0.1 eV of the edge.", "Values are capped at 50 mₑ. A heavier mass is only rough, and the interpolation's noise can make it far too light.", "The remaining notes are on the crystal's structure and ground state.", "The gap of a halide in r²SCAN is typically 25 to 35% too narrow, by our tests."], "values": {"electron_mass_mₑ": 1.0, "electron_masses_by_direction_mₑ": {"at 13° from b": 0.84, "at 26° from [1−1−1]": 1.1, "at 23° from [101]": 1.3}, "electron_density_of_states_mass_mₑ": 1.0, "effective_density_of_conduction_states_at_300_K_per_cm3": 2.5e+19, "conduction_bottom_at": "Γ", "distance_to_the_next_conduction_band_eV": 0.59, "hole_mass_mₑ": 3.3, "hole_masses_by_direction_mₑ": {"along a": 1.1, "at 9° from the normal to the ac plane": "over 50", "at 9° from the normal to the ab plane": "over 50"}, "hole_density_of_states_mass_mₑ": 11, "effective_density_of_valence_states_at_300_K_per_cm3": 8.9e+20, "valence_top_at": "Γ", "distance_to_the_next_valence_band_eV": 0.18}, "structure": {"cell": {"a": 4.75, "b": 7.469, "c": 7.633, "alpha": 106.83, "beta": 102.17, "gamma": 90.23}, "sites": [["Ba", "2i", 0.1691, 0.3368, 0.2783], ["As", "2i", 0.3543, 0.1872, 0.7902], ["F", "2i", 0.0882, 0.0642, 0.846], ["F", "2i", 0.1305, 0.1816, 0.5783], ["F", "2i", 0.212, 0.3956, 0.9007], ["F", "2i", 0.2851, 0.5809, 0.5994], ["F", "2i", 0.3776, 0.6884, 0.2565], ["F", "2i", 0.4258, 0.7995, 0.9905], ["F", "2i", 0.4899, 0.977, 0.6895]], "relaxed_in": "r²SCAN", "starting_structure": "a guess, made by putting other elements into another crystal's structure, and relaxing or resizing it with learned potentials"}, "ground_state": {"method": "r²SCAN", "program": "dft", "energy_above_hull_meV_per_atom": 0, "magnetic_order": "none"}, "notes_on_the_results": {"notes": ["Holes, whose edge lies at Γ: 1.12 mₑ along a, 5700 at 9° from the normal to the ac plane and 24000 at 9° from the normal to the ab plane, with a harmonic mean of 3.34. Their density-of-states mass, with all bands and valleys, is 10.8 mₑ. At the edge's own wavevector, the next band lies 0.28 eV lower. Among the states within 0.1 eV of the edge, that vertical distance falls to about 0.18 eV."]}, "run_times": {"this_property": ["r²SCAN single point with band energies, 5 runs (18 atoms, 45 k-points): from 12 s (bands at 106 k-points) to 15 s (bands at 320 k-points) on 16 vCPUs (AMD EPYC), summing to 71 s.", "r²SCAN single point with band energies (18 atoms, 45 k-points, bands at 1 k-point): 15 s on 4 vCPUs (AMD EPYC).", "BoltzTraP2, band interpolation and Boltzmann transport (18 atoms, 5 bands, 633 irreducible k-points): 10 s on 4 vCPUs (AMD EPYC).", "Together these used 21 vCPU-minutes."]}}